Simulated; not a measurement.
{"formula": "Sr7CaPt2O12", "space_group": "R32", "property": "Raman spectrum", "method": {"name": "harmonic modes at Γ, from force constants, Born charges and Raman tensors by perturbation theory in r²SCAN, with Placzek's formula for a powder's areas at 532 nm and 300 K, off resonance", "program": "The DFT code, with our own scripts for the modes, their symmetries and their areas", "known_error": "In our tests on 40 insulators, half of 110 measured Raman lines were met within 1.4%, and nine in ten within 7%; the line of largest area was the one that is measured strongest in 8 of 10 crystals (whose spectra we took from memory), and no efficiency was set against a measured one."}, "notes": ["Strongest means of largest area. Widths aren't calculated, and a narrow line may stand taller.", "Only a few kinds of bond are examined in naming a mode's motion, so it may also stretch others.", "Stability away from Γ wasn't calculated.", "The values leave out spin–orbit coupling.", "The remaining notes are on the crystal's structure and ground state.", "In our tests on compounds of Rh, Ir, Pd, Pt or Au with oxygen or a halogen, the gap in r²SCAN was typically 30 to 50% narrower than HSE06's, which may itself be too wide."], "caution": "Some of these results are doubtful; see the notes after them.", "values": {"lines_allowed_by_symmetry": 30, "strongest_line_cm-1": 545, "strongest_line_percent_of_area": 31, "strongest_line_efficiency_1e-9_per_cm_per_sr": 260, "total_efficiency_1e-9_per_cm_per_sr": 850, "lines": [{"frequency_cm-1": 96, "symmetry": "E", "area_percent_of_strongest": 2, "kinetic_energy_and_motion": "Sr 74%"}, {"frequency_cm-1": 110, "symmetry": "A1", "area_percent_of_strongest": 6, "kinetic_energy_and_motion": "Sr 100%"}, {"frequency_cm-1": 113, "symmetry": "E", "area_percent_of_strongest": "<1", "kinetic_energy_and_motion": "Sr 83%"}, {"frequency_cm-1": 116, "symmetry": "E", "area_percent_of_strongest": 2, "kinetic_energy_and_motion": "Sr 97%"}, {"frequency_cm-1": 126, "symmetry": "E", "area_percent_of_strongest": "<1", "kinetic_energy_and_motion": "Pt 61%, Sr 23%, O 16%; shifts PtO₆ groups"}, {"frequency_cm-1": 139, "symmetry": "E", "area_percent_of_strongest": "<1", "kinetic_energy_and_motion": "Sr 52%, Pt 34%"}, {"frequency_cm-1": 150, "symmetry": "A1", "area_percent_of_strongest": "<1", "kinetic_energy_and_motion": "Pt 57%, Sr 32%; shifts PtO₆ groups"}, {"frequency_cm-1": 158, "symmetry": "E", "area_percent_of_strongest": 11, "kinetic_energy_and_motion": "Sr 96%"}, {"frequency_cm-1": 162, "symmetry": "A1", "area_percent_of_strongest": "<1", "kinetic_energy_and_motion": "Sr 67%, Pt 26%"}, {"frequency_cm-1": 177, "symmetry": "E", "area_percent_of_strongest": "<1", "kinetic_energy_and_motion": "Sr 84%"}, {"frequency_cm-1": 188, "symmetry": "E", "area_percent_of_strongest": 1, "kinetic_energy_and_motion": "Sr 90%"}, {"frequency_cm-1": 219, "symmetry": "A1", "area_percent_of_strongest": "<1", "kinetic_energy_and_motion": "O 100%; turns PtO₆ groups"}, {"frequency_cm-1": 222, "symmetry": "E", "area_percent_of_strongest": "<1", "kinetic_energy_and_motion": "Sr 37%, Ca 33%, O 28%"}, {"frequency_cm-1": 255, "symmetry": "E", "area_percent_of_strongest": 9, "kinetic_energy_and_motion": "O 92%; turns PtO₆ groups"}, {"frequency_cm-1": 294, "symmetry": "E", "area_percent_of_strongest": 2, "kinetic_energy_and_motion": "O 77%, Ca 17%"}, {"frequency_cm-1": 310, "symmetry": "A1", "area_percent_of_strongest": "<1", "kinetic_energy_and_motion": "O 99%; bends PtO₆ groups"}, {"frequency_cm-1": 313, "symmetry": "E", "area_percent_of_strongest": "<1", "kinetic_energy_and_motion": "O 84%; bends PtO₆ groups"}, {"frequency_cm-1": 340, "symmetry": "E", "area_percent_of_strongest": "<1", "kinetic_energy_and_motion": "O 93%; bends PtO₆ groups"}, {"frequency_cm-1": 345, "symmetry": "E", "area_percent_of_strongest": 10, "kinetic_energy_and_motion": "O 92%; bends PtO₆ groups"}, {"frequency_cm-1": 361, "symmetry": "E", "area_percent_of_strongest": 14, "kinetic_energy_and_motion": "O 98%; bends PtO₆ groups"}, {"frequency_cm-1": 384, "symmetry": "E", "area_percent_of_strongest": 2, "kinetic_energy_and_motion": "O 97%; bends PtO₆ groups"}, {"frequency_cm-1": 410, "symmetry": "E", "area_percent_of_strongest": "<1", "kinetic_energy_and_motion": "O 96%; bends PtO₆ groups"}, {"frequency_cm-1": 428, "symmetry": "A1", "area_percent_of_strongest": 3, "kinetic_energy_and_motion": "O 99%; bends PtO₆ groups"}, {"frequency_cm-1": 471, "symmetry": "A1", "area_percent_of_strongest": "<1", "kinetic_energy_and_motion": "O 91%; bends PtO₆ groups"}, {"frequency_cm-1": 473, "symmetry": "E", "area_percent_of_strongest": 1, "kinetic_energy_and_motion": "O 84%; stretches Pt–O antisymmetrically"}, {"frequency_cm-1": 506, "symmetry": "A1", "area_percent_of_strongest": 1, "kinetic_energy_and_motion": "O 94%; stretches Pt–O antisymmetrically"}, {"frequency_cm-1": 520, "symmetry": "E", "area_percent_of_strongest": 2, "kinetic_energy_and_motion": "O 89%; stretches Pt–O antisymmetrically"}, {"frequency_cm-1": 545, "symmetry": "E", "area_percent_of_strongest": 100, "kinetic_energy_and_motion": "O 100%; stretches Pt–O antisymmetrically"}, {"frequency_cm-1": 558, "symmetry": "E", "area_percent_of_strongest": 58, "kinetic_energy_and_motion": "O 99%; stretches Pt–O antisymmetrically"}, {"frequency_cm-1": 580, "symmetry": "A1", "area_percent_of_strongest": 98, "kinetic_energy_and_motion": "O 100%; stretches Pt–O symmetrically"}], "optical_modes_by_where_symmetry_allows_them": {"Raman": "9A1", "infrared": "12A2", "Raman and infrared": "21E"}, "mean_electronic_permittivity": 4.23}, "structure": {"cell": {"a": 9.743, "c": 11.711}, "sites": [["Sr", "3a", 0, 0, 0], ["Sr", "9d", 0.3672, 0, 0], ["Sr", "9e", 0.635, 0, 0.5], ["Ca", "3b", 0, 0, 0.5], ["Pt", "6c", 0, 0, 0.2536], ["O", "18f", 0.0256, 0.1838, 0.1513], ["O", "18f", 0.0254, 0.8441, 0.6425]], "relaxed_in": "r²SCAN", "starting_structure": "a guess, made by putting other elements into another crystal's structure, and relaxing or resizing it with learned potentials"}, "ground_state": {"method": "r²SCAN", "program": "dft", "energy_above_hull_meV_per_atom": 2, "magnetic_order": "none"}, "notes_on_the_results": {"notes": ["The line at 580 cm⁻¹ is 98% as strong as the strongest, so a small error could make them change places.", "For the three strongest lines, the sites with at least 15% of the kinetic energy are: O2 (61%) and O1 (39%) in the E line at 545 cm⁻¹; O2 (59%) and O1 (40%) in the A1 line at 580 cm⁻¹; O2 (67%) and O1 (32%) in the E line at 558 cm⁻¹. An element's sites are numbered in the structure's order.", "With a least direct gap of only 2.74 eV in r²SCAN, the Raman strengths are rough, and in our test a gap of 1.2 eV gave ZnO the wrong strongest line. They grow fast as a gap narrows, so any error in the gap shows in them, and a laser of 2.33 eV that is near the real gap, or above it, gives other strengths, by resonance.", "Polar modes are given at their transverse frequencies, with only the Raman area that is scattered within about 15 cm⁻¹ of those. Their longitudinal and oblique waves scatter at other frequencies, up to 597 cm⁻¹, and are left out of the lines, the total and the shares."]}, "run_times": {"this_property": ["r²SCAN DFPT Γ-point phonons, permittivity and Born charges with their ground state (22 atoms, 54 k-points, further k-points of its own for the field's response): 1.8 min on 16 vCPUs (Intel Xeon).", "r²SCAN DFPT Raman tensors and χ⁽²⁾ with their ground state (22 atoms, 4×4×4 k-mesh, further k-points of its own for the field's response): 1.8 min on 16 vCPUs (Intel Xeon).", "Together these used 58 vCPU-minutes."]}}